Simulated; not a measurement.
{"series": "Adsorption of RuO4 on the hydroxylated (100) faces of Si and Ge", "what_changes": "the share of Ge", "about": "These values are gathered from the members' own records, and the series may have further members that aren't given here. A pair of members is compared in the methods that have both. The methods disagree on it if two put it in opposite orders, each by more than any stated margin, and it's otherwise too close to tell if one is within that margin. Signs are counted likewise. A percentage is null where the mean size is within the margin. Agreement between methods doesn't show that they're right.", "quantities": [{"quantity": "adsorption energy, in eV", "methods_and_checks": ["Plane-wave PAW DFT, with one adsorbate in a periodic slab's cell. A learned potential proposed the poses, r²SCAN+rVV10 relaxed the best, and the other functionals took its lowest structure, which they relaxed again on metals and left as it was elsewhere, so another form may be lower in them. Each value is for the lowest structure found in which the adsorbate stays whole, counted from the clean slab and the free adsorbate, and is negative for binding. A member that reacted in every start, or in effect in its lowest structure, is missing. Reactions weren't searched for and no barrier was calculated, so a member with no remark on a lower product may be only metastable too. Members can also differ in their cell, as each one's coverage shows, and unlike surfaces in their slab's thickness and in how fully they're ended."], "members": [{"member": "Si(100)-(2×1), with one OH and one H on each dimer, and every OH on the same side of the row", "note": "0.8 per nm²; O bonded to the surface's Si at 1.71 Å, hydrogen-bonded, with 1 Si–Si bond of the slab opened; counted from a metastable form of the clean slab; the search also met a lower product of a reaction, at -7.89 eV in r²SCAN+rVV10; its class is unchecked against measurements; its own record has a doubt", "r²SCAN+rVV10": -2.82, "rev-vdW-DF2": -2.45, "RPBE-D3": -2.17, "HSE06-D3": -3.49}, {"member": "Si₀.₅Ge₀.₅(100), with OH on each dimer's Si and H on its Ge, on alternate sides of the row", "note": "0.8 per nm²; O bonded to the surface's Si at 1.68 Å, with 1 Ge–Si bond of the slab opened; the search also met a lower product of a reaction, at -6.95 eV in r²SCAN+rVV10; its class is unchecked against measurements", "r²SCAN+rVV10": -2.47, "rev-vdW-DF2": -2.13, "RPBE-D3": -1.75, "HSE06-D3": -3.06, "ωB97M-V": -3.66}, {"member": "Ge(100)-(2×1), with one OH and one H on each dimer, and every OH on the same side of the row", "note": "0.8 per nm²; Ru partly bonded to the surface's O at 2.79 Å, hydrogen-bonded, reaching below the outermost atoms; the search also met a lower product of a reaction, at -3.63 eV in r²SCAN+rVV10; its class is unchecked against measurements; its own record has a doubt", "r²SCAN+rVV10": -0.81, "rev-vdW-DF2": -0.71, "RPBE-D3": -0.74, "HSE06-D3": -0.7}], "agreement": {"margin": 0.05, "all methods": {"on_each_member's_sign": {"agree": 3, "disagree": 0}, "on_each_pair's_order": {"agree": 3, "disagree": 0}}, "rev-vdW-DF2 against r²SCAN+rVV10": {"on_each_member's_sign": {"agree": 3, "disagree": 0}, "on_each_pair's_order": {"agree": 3, "disagree": 0}, "mean_difference": 0.27, "mean_absolute_difference_as_percent_of_the_mean_size": 13.3, "mean_absolute_difference_in_changes_between_members_as_percent_of_their_mean_size": 13.4}, "RPBE-D3 against r²SCAN+rVV10": {"on_each_member's_sign": {"agree": 3, "disagree": 0}, "on_each_pair's_order": {"agree": 3, "disagree": 0}, "mean_difference": 0.48, "mean_absolute_difference_as_percent_of_the_mean_size": 23.6, "mean_absolute_difference_in_changes_between_members_as_percent_of_their_mean_size": 32.3}, "HSE06-D3 against r²SCAN+rVV10": {"on_each_member's_sign": {"agree": 3, "disagree": 0}, "on_each_pair's_order": {"agree": 3, "disagree": 0}, "mean_difference": -0.383, "mean_absolute_difference_as_percent_of_the_mean_size": 22.5, "mean_absolute_difference_in_changes_between_members_as_percent_of_their_mean_size": 38.8}}}]}